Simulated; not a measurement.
{"series": "The (11-25) twin boundary in WC type crystals", "what_changes": "the crystal", "about": "These values are gathered from the members' own records, and the series may have further members that aren't given here. A pair of members is compared in the methods that have both. The methods disagree on it if two put it in opposite orders, each by more than any stated margin, and it's otherwise too close to tell if one is within that margin. Signs are counted likewise. A percentage is null where the mean size is within the margin. Agreement between methods doesn't show that they're right.", "quantities": [{"quantity": "the boundary's energy, in J/m²", "methods_and_checks": [{"for": ["MoP"], "about": "DFT at 0 K in the DFT code, on the lowest form that a search with potentials found, but for any that was set aside. r²SCAN relaxed it, and PBEsol and RPBE are single points, scaled to their own bulk volumes. The boundary has the crystal's own composition. The parted faces keep the boundary's repeat, or a small multiple of it, with no larger reconstruction, and may keep part of the boundary. A larger repeat or a further search may find a weaker cut. Our energies of conducting compounds' boundaries have no lab check, as we found no usable measurement."}, {"for": ["TaN", "WC"], "about": "DFT at 0 K in the DFT code, on the lowest form that a search with potentials found, but for any that was set aside. r²SCAN relaxed it, and PBEsol and RPBE are single points, scaled to their own bulk volumes. The boundary has the crystal's own composition. The parted faces keep the boundary's repeat, with no larger reconstruction, and may keep part of the boundary. A larger repeat or a further search may find a weaker cut. Our energies of conducting compounds' boundaries have no lab check, as we found no usable measurement."}], "members": [{"member": "MoP", "r²SCAN": 2.086, "PBEsol": 2.112, "RPBE": 1.85}, {"member": "TaN", "r²SCAN": 3.011, "PBEsol": 3.006, "RPBE": 2.577}, {"member": "WC", "r²SCAN": 3.924, "PBEsol": 3.976, "RPBE": 3.615}], "agreement": {"margin": 0.02, "all methods": {"on_each_member's_sign": {"agree": 3, "disagree": 0}, "on_each_pair's_order": {"agree": 3, "disagree": 0}}, "PBEsol against r²SCAN": {"on_each_member's_sign": {"agree": 3, "disagree": 0}, "on_each_pair's_order": {"agree": 3, "disagree": 0}, "mean_difference": 0.0243, "mean_absolute_difference_as_percent_of_the_mean_size": 0.9, "mean_absolute_difference_in_changes_between_members_as_percent_of_their_mean_size": 3.1}, "RPBE against r²SCAN": {"on_each_member's_sign": {"agree": 3, "disagree": 0}, "on_each_pair's_order": {"agree": 3, "disagree": 0}, "mean_difference": -0.326, "mean_absolute_difference_as_percent_of_the_mean_size": 10.9, "mean_absolute_difference_in_changes_between_members_as_percent_of_their_mean_size": 10.8}}}, {"quantity": "the work of separation, in J/m²", "methods_and_checks": [{"for": ["MoP"], "about": "DFT at 0 K in the DFT code, on the lowest form that a search with potentials found, but for any that was set aside. r²SCAN relaxed it, and PBEsol and RPBE are single points, scaled to their own bulk volumes. The boundary has the crystal's own composition. The parted faces keep the boundary's repeat, or a small multiple of it, with no larger reconstruction, and may keep part of the boundary. A larger repeat or a further search may find a weaker cut. Our energies of conducting compounds' boundaries have no lab check, as we found no usable measurement."}, {"for": ["TaN", "WC"], "about": "DFT at 0 K in the DFT code, on the lowest form that a search with potentials found, but for any that was set aside. r²SCAN relaxed it, and PBEsol and RPBE are single points, scaled to their own bulk volumes. The boundary has the crystal's own composition. The parted faces keep the boundary's repeat, with no larger reconstruction, and may keep part of the boundary. A larger repeat or a further search may find a weaker cut. Our energies of conducting compounds' boundaries have no lab check, as we found no usable measurement."}], "members": [{"member": "MoP", "r²SCAN": 2.65, "PBEsol": 3.13, "RPBE": 2.11}, {"member": "TaN", "r²SCAN": 3.92, "PBEsol": 4.23, "RPBE": 3.1}, {"member": "WC", "r²SCAN": 5.22, "PBEsol": 5.74, "RPBE": 4.45}], "agreement": {"margin": 0.04, "all methods": {"on_each_member's_sign": {"agree": 3, "disagree": 0}, "on_each_pair's_order": {"agree": 3, "disagree": 0}}, "PBEsol against r²SCAN": {"on_each_member's_sign": {"agree": 3, "disagree": 0}, "on_each_pair's_order": {"agree": 3, "disagree": 0}, "mean_difference": 0.437, "mean_absolute_difference_as_percent_of_the_mean_size": 11.1, "mean_absolute_difference_in_changes_between_members_as_percent_of_their_mean_size": 8.2}, "RPBE against r²SCAN": {"on_each_member's_sign": {"agree": 3, "disagree": 0}, "on_each_pair's_order": {"agree": 3, "disagree": 0}, "mean_difference": -0.71, "mean_absolute_difference_as_percent_of_the_mean_size": 18.1, "mean_absolute_difference_in_changes_between_members_as_percent_of_their_mean_size": 10.9}}}, {"quantity": "the excess volume, in Å³/Å²", "methods_and_checks": [{"for": ["MoP"], "about": "DFT at 0 K in the DFT code, on the lowest form that a search with potentials found, but for any that was set aside. r²SCAN relaxed it, and PBEsol and RPBE are single points, scaled to their own bulk volumes. The boundary has the crystal's own composition. The parted faces keep the boundary's repeat, or a small multiple of it, with no larger reconstruction, and may keep part of the boundary. A larger repeat or a further search may find a weaker cut. Our energies of conducting compounds' boundaries have no lab check, as we found no usable measurement."}, {"for": ["TaN", "WC"], "about": "DFT at 0 K in the DFT code, on the lowest form that a search with potentials found, but for any that was set aside. r²SCAN relaxed it, and PBEsol and RPBE are single points, scaled to their own bulk volumes. The boundary has the crystal's own composition. The parted faces keep the boundary's repeat, with no larger reconstruction, and may keep part of the boundary. A larger repeat or a further search may find a weaker cut. Our energies of conducting compounds' boundaries have no lab check, as we found no usable measurement."}], "members": [{"member": "MoP", "r²SCAN": 0.41}, {"member": "TaN", "r²SCAN": 0.39}, {"member": "WC", "r²SCAN": 0.22}]}]}